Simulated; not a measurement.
{"property": "nucleation of a metal on a surface: a small cluster, flat against heaped", "metal": "Pt", "atoms": 2, "substrate": "Mo(110)", "series": ["Pt clusters on Mo(110), by the number of atoms", "Clusters of 2 atoms on Mo(110), by the metal", "Clusters of 2 Pt atoms, by the substrate"], "slab": "The slab was cut from the bulk crystal, and its lowest 48 atoms are held. Its cell has 96 atoms.", "method": "Plane-wave PAW DFT, with a dipole correction, a 3×3 k-mesh and 0.15 eV of Gaussian smearing, from which the energies are extrapolated to none. r²SCAN+rVV10 (cutoff 570 eV) chose the structures. RPBE (420 eV) and PBEsol (420 eV) relaxed those again wherever they give a value, with no wider search. Each of these has its own lattice constant. In the DFT code each final energy had a search for lower electronic states with collinear spins, which doesn't try every magnetic order. There is no spin–orbit, zero-point or thermal term, and no vibrations were calculated. The free atom is in each method's lowest state, which needn't be the real atom's.", "search": "The learned potentials PET-MAD-S v1.6.0 and PET-OMat-S v1.0.0 (with D3) relaxed 200 random, grown and altered starts, and any that split or came within 4.3 Å of its periodic image was dropped. r²SCAN+rVV10 at 450 eV on a 2×2 k-mesh shifted off Γ began to relax 8 of their low structures, and went on with 6, of which 3 had the full settings. A potential also chose some of the relaxations' steps, but every structure here ends on DFT's own forces (at most 0.06 eV/Å, or 0.08 in the other relaxed methods).", "definitions": "A cluster is heaped if an atom sits on top of others, or stands over 1.2 Å above one and clearly further from the slab, so an upright one counts. Any other is called flat, and can be tilted, puckered or even three-dimensional. Either may be a saddle. One under which a bond of the slab has parted counts apart, as reacted. Reactions, alloying and defects weren't searched for. But for their difference, the energies are of the lower of flat and heaped, and a positive binding is a gain.", "known_errors": "This method missed our own marks against measurements. In r²SCAN+rVV10, dimers' binding on metals had a median error of 47% (0.09 eV; always guessing the measured median gives 34%), too strong in 6 of 14, with the right sign in 10 of 11 changes over 0.1 eV. Lone atoms' binding, nearly all on metals, had a median error of 26% (0.53 eV; always guessing the measured median gives 15%), too strong in 21 of 26, with the right sign in 48 of 62 changes over 0.1 eV. Whether the flat cluster of six is the lower gave the observed wetting in 50 of 59 pairs, and wrongly said 'wets' in 9 and 'does not wet' in 0, while guessing that metals alone are wetted gets 50. No nitride, silica or passivated face was among these. A search of twice the effort from another seed, on 25 random pairs of this sort, ended over 0.1 eV lower for 8 of 129 structures and as much higher for 1 (by at most 1.2 eV, or 11% of that one's binding against free atoms). It found 6 forms that the first hadn't, and missed 3. With a denser mesh (and a metal one layer thicker) or a wider sheet, the binding per atom of 12 clusters of four against free atoms moved by at most 0.09 eV (2%). Heaped less flat moved by at most 0.11 eV (10% of its mean size), but for one case whose new search missed the lowest heap, by 2.0 eV.", "doubts": ["Some of these results are doubtful; see the notes after them."], "energies_eV": {"heaped less flat, for the whole cluster (positive if flat is lower)": {"r²SCAN+rVV10": 3.78, "RPBE": 3.08, "PBEsol": 3.71}, "binding per atom, against lone adatoms": {"r²SCAN+rVV10": 0.03, "RPBE": -0.02, "PBEsol": 0.06}, "binding of the last atom, against a lone adatom": {"r²SCAN+rVV10": 0.07, "RPBE": -0.03, "PBEsol": 0.12}, "energy per atom over the bulk metal": {"r²SCAN+rVV10": -0.59, "RPBE": -0.85, "PBEsol": -0.54}, "binding per atom, against free atoms": {"r²SCAN+rVV10": 6.7, "RPBE": 5.68, "PBEsol": 6.96}}, "agreement_on_the_sign": {"heaped less flat, for the whole cluster (positive if flat is lower)": "all 3 methods agree", "binding per atom, against lone adatoms": "too close to tell, as a value is within 0.04 eV of zero"}, "structures_in_r²SCAN+rVV10": {"surface_cell_ang": [[10.89, -7.7], [7.26, 10.27]], "flat": {"shape": "a line", "raised_atoms": 0, "distances_between_neighbours_ang": [2.82], "each_atom's_nearest_in_the_slab_ang": ["Mo 2.50, Mo 2.55, Mo 2.84, Mo 2.88", "Mo 2.50, Mo 2.55, Mo 2.82"], "heights_over_the_clean_slab's_highest_atom_but_H_ang": [1.9, 1.9], "largest_move_of_a_slab_atom_but_H_ang": 0.15, "bader_charge_e": -1.53, "atoms'_Hirshfeld_moments_muB": [0.0, 0.0], "moment_of_the_cell_muB": 0.0, "work_function_eV": 4.68, "binding_within_the_cluster_lifted_off_and_frozen_eV": 2.28, "binding_of_that_frozen_cluster_to_the_slab_eV": 11.13, "distance_to_its_periodic_image_ang": 11.1, "atoms_from_its_middle_ang": ["Pt -1.41 -0.04 0.00", "Pt 1.41 0.04 0.00"], "nearest_slab_atoms_ang": ["Mo 2.35 1.40 -1.88", "Mo -2.37 -1.38 -1.88", "Mo -0.37 1.39 -1.83", "Mo 0.35 -1.38 -1.83", "Mo 3.13 -1.26 -1.83", "Mo -3.15 1.27 -1.83"]}, "heaped": {"shape": "a line", "raised_atoms": 1, "distances_between_neighbours_ang": [2.33], "each_atom's_nearest_in_the_slab_ang": ["Mo 4.49", "Mo 2.49, Mo 2.49, Mo 2.85, Mo 2.86"], "heights_over_the_clean_slab's_highest_atom_but_H_ang": [4.21, 1.88], "largest_move_of_a_slab_atom_but_H_ang": 0.09, "bader_charge_e": -1.04, "atoms'_Hirshfeld_moments_muB": [0.0, 0.0], "moment_of_the_cell_muB": 0.0, "work_function_eV": 5.06, "binding_within_the_cluster_lifted_off_and_frozen_eV": 3.69, "binding_of_that_frozen_cluster_to_the_slab_eV": 5.93, "distance_to_its_periodic_image_ang": 12.6, "atoms_from_its_middle_ang": ["Pt 0.01 0.01 1.16", "Pt -0.01 -0.01 -1.16"], "nearest_slab_atoms_ang": ["Mo 0.95 1.34 -3.02", "Mo -0.97 -1.37 -3.02", "Mo -1.81 1.25 -2.97", "Mo 1.79 -1.29 -2.98"]}}, "lone_adatom": {"binding_against_the_free_atom_eV": {"r²SCAN+rVV10": 6.67, "RPBE": 5.69, "PBEsol": 6.9}, "in_r²SCAN+rVV10": {"each_atom's_nearest_in_the_slab_ang": ["Mo 2.51, Mo 2.51, Mo 2.87, Mo 2.87"], "heights_over_the_clean_slab's_highest_atom_but_H_ang": [1.89], "largest_move_of_a_slab_atom_but_H_ang": 0.11, "bader_charge_e": -0.81, "atoms'_Hirshfeld_moments_muB": [0.0], "moment_of_the_cell_muB": 0.0, "work_function_eV": 4.67}}, "free_atom's_unpaired_electrons": {"r²SCAN+rVV10": 2.0, "RPBE": 2.0, "PBEsol": 2.0}, "bulk_metal_cohesive_energy_eV": {"r²SCAN+rVV10": 6.11, "RPBE": 4.83, "PBEsol": 6.41}, "clean_slab_in_r²SCAN+rVV10": {"work_function_eV": 4.75}, "notes_on_the_results": {"doubts": ["The program questioned the state or energy of the free atom in PBEsol (fractionally_occupied_shell)."]}, "run_times": ["search for a cluster's structures on the learned potential PET-MAD-S v1.6.0, 2 runs (97 to 98 atoms): 230 to 366 s each on 8 vCPUs (AMD EPYC).", "search for a cluster's structures on the learned potential PET-OMat-S v1.0.0, 2 runs (97 to 98 atoms): 166 to 425 s each on 8 vCPUs (AMD EPYC).", "r²SCAN+rVV10 points of a first look at a cluster (first steps chosen on PET-MAD-S v1.6.0, corrected to them), in the DFT code, 5 runs (97 to 98 atoms): 147 to 325 s each on 8 vCPUs (AMD EPYC, AMD EPYC 9755).", "r²SCAN+rVV10 points of a first look at a cluster (first steps chosen on PET-OMat-S v1.0.0, corrected to them), in the DFT code, 5 runs (97 to 98 atoms): 146 to 489 s each on 8 vCPUs (AMD EPYC, AMD EPYC 9755).", "r²SCAN+rVV10 points that relax a cluster (first steps chosen on PET-MAD-S v1.6.0, corrected to them), in the DFT code, 4 runs (97 to 98 atoms): 178 to 561 s each on 8 vCPUs (AMD EPYC 9755).", "r²SCAN+rVV10 points that relax a cluster (first steps chosen on PET-OMat-S v1.0.0, corrected to them), in the DFT code, 3 runs (98 atoms): 215 to 2,779 s each on 8 vCPUs (AMD EPYC, AMD EPYC 9755).", "r²SCAN+rVV10 points that relax a cluster, with the search for lower states (first steps chosen on PET-MAD-S v1.6.0, corrected to them), in the DFT code, 3 runs (97 to 98 atoms): 1,497 to 2,068 s each on 32 vCPUs (AMD EPYC 9755).", "r²SCAN+rVV10 points that relax a cluster, with the search for lower states (first steps chosen on PET-OMat-S v1.0.0, corrected to them), in the DFT code (98 atoms): 1,981 s on 32 vCPUs (AMD EPYC 9755).", "RPBE points that relax a cluster, with the search for lower states (first steps chosen on PET-OMat-S v1.0.0, corrected to them), in the DFT code (98 atoms): 241 s on 32 vCPUs (Intel Xeon).", "PBEsol points that relax a cluster, with the search for lower states (first steps chosen on PET-OMat-S v1.0.0, corrected to them), in the DFT code (98 atoms): 402 s on 32 vCPUs (Intel Xeon).", "r²SCAN+rVV10 single points of a cluster lifted off its slab, with the search for lower states, in the DFT code, 2 runs (2 atoms): 114 to 546 s each on 8 vCPUs (AMD EPYC 9755).", "RPBE points that relax a cluster, with the search for lower states (first steps chosen on PET-MAD-S v1.6.0, corrected to them), in the DFT code, 2 runs (97 to 98 atoms): 314 to 656 s each on 32 vCPUs (Intel Xeon).", "PBEsol points that relax a cluster, with the search for lower states (first steps chosen on PET-MAD-S v1.6.0, corrected to them), in the DFT code, 2 runs (97 to 98 atoms): 236 to 266 s each on 32 vCPUs (AMD EPYC).", "r²SCAN+rVV10 relaxation of a bulk metal in the DFT code, 2 runs (1 atoms): 9 to 10 s each on 8 vCPUs (AMD EPYC).", "r²SCAN+rVV10 relaxation of a clean slab (96 atoms): 973 s on 16 vCPUs (AMD EPYC).", "test of whether clusters break a slab's bonds, on the learned potential PET-MAD-S v1.6.0 (100 atoms): 169 s on 4 vCPUs (AMD EPYC).", "test of whether clusters break a slab's bonds, on the learned potential PET-OMat-S v1.0.0 (100 atoms): 102 s on 4 vCPUs (AMD EPYC).", "RPBE relaxation of a bulk metal in the DFT code, 2 runs (1 atoms): 7 to 8 s each on 8 vCPUs (AMD EPYC).", "RPBE relaxation of a clean slab, 2 runs (96 atoms): 52 to 406 s each on 16 vCPUs (AMD EPYC).", "PBEsol relaxation of a bulk metal in the DFT code, 2 runs (1 atoms): 7 s each on 8 vCPUs (AMD EPYC).", "PBEsol relaxation of a clean slab, 2 runs (96 atoms): 48 to 577 s each on 16 vCPUs (AMD EPYC).", "single point of the clean slab, with no result as it ran out of memory: 856 s on 16 vCPUs (Intel Xeon).", "r²SCAN+rVV10 single point of a clean slab, with the search for lower states, in the DFT code (96 atoms): 1,732 s on 32 vCPUs (Intel Xeon).", "r²SCAN+rVV10 states of a free atom in the DFT code (1 atoms): 323 s on 8 vCPUs (AMD EPYC).", "RPBE single point of a clean slab, with the search for lower states, in the DFT code (96 atoms): 519 s on 16 vCPUs (AMD EPYC).", "RPBE states of a free atom in the DFT code (1 atoms): 24 s on 8 vCPUs (AMD EPYC).", "PBEsol single point of a clean slab, with the search for lower states, in the DFT code (96 atoms): 446 s on 16 vCPUs (AMD EPYC).", "PBEsol states of a free atom in the DFT code (1 atoms): 16 s on 8 vCPUs (AMD EPYC)."]}